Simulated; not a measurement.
{"formula": "SrAgAu", "space_group": "Pnma", "property": "plasma frequency and Fermi velocity", "method": {"name": "r²SCAN", "program": "The DFT code and BoltzTraP2 26.3.1", "known_error": "In our tests on 28 metals, its plasma frequencies missed the measured ones by 13% in the median and were mostly too high, most of all in the magnets Fe and FeSn, at 1.7 and 2.6 times the measured."}, "notes": ["BoltzTraP2 interpolated the bands from 780 irreducible k-points. The sums over the Fermi surface are at 300 K, without spin–orbit coupling. The plasma frequency is Drude's, unscreened. All electrons are taken to have one mean free path λ, which isn't calculated. Correlations that make electrons heavier are left out."], "caution": "The crystal's structure or ground state is in some doubt; see the notes after the results.", "structure": {"cell": {"a": 7.578, "b": 4.76, "c": 8.28}, "sites": [["Sr", "4c", 0.0062, 0.25, 0.2054], ["Ag", "4c", 0.1823, 0.25, 0.5811], ["Au", "4c", 0.2854, 0.25, 0.9065]], "relaxed_in": "r²SCAN", "starting_structure": "a guess, made by putting other elements into another crystal's structure, and relaxing or resizing it with learned potentials"}, "values": {"plasma_frequency_eV": 4.24, "rms_fermi_velocity_1e5_m_per_s": 7.43, "resistivity_times_mean_free_path_1e-16_ohm_m2": 21.3, "lowest_plasma_frequency_eV": 3.8, "highest_plasma_frequency_eV": 4.73, "resistivity_times_mean_free_path_along_best_axis_1e-16_ohm_m2": 17.4, "resistivity_times_mean_free_path_along_worst_axis_1e-16_ohm_m2": 25.6}, "ground_state": {"method": "r²SCAN", "program": "dft", "energy_above_hull_meV_per_atom": 0, "magnetic_order": "none"}, "notes_on_the_results": {"notes": ["The plasma frequency is 4.73 eV along b, 4.13 along c and 3.80 along a, with a root mean square of 4.24. On their own k-mesh, these sums have 0.31 states per eV and atom at the Fermi level.", "The resistivity times λ is 17.4 × 10⁻¹⁶ Ω m² along b, 22.5 along c and 25.6 along a, with a harmonic mean of 21.3.", "The remaining notes are on the crystal's structure and ground state.", "Learned potentials relaxed some other structures of this formula and put them higher, and DFT didn't calculate them, so one may still be lower."]}, "run_times": {"this_property": ["r²SCAN single point with band energies, 7 runs (12 atoms, 160 k-points): from 11 s (bands at 54 k-points) to 40 s (bands at 780 k-points) on 16 vCPUs (AMD EPYC), summing to 2.8 min.", "BoltzTraP2, band interpolation and Boltzmann transport, 4 runs (12 atoms, 6 bands): from 6 s (54 irreducible k-points) to 9 s (780 irreducible k-points) on 4 vCPUs (AMD EPYC), summing to 27 s.", "Together these used 46 vCPU-minutes."]}}